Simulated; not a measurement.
{"property": "local vibrational modes of a defect", "host": "hafnon, HfSiO₄", "formula": "HfSiO4", "defect": "Al on a site of Si paired with a vacancy of O", "symbol": "Al_Si–v_O", "charge": "0", "space_group_of_the_host": "I4_1/amd", "series": ["Local modes of Al on a site of Si paired with another defect, in hafnon, HfSiO₄", "Local modes of Al_Si–v_O in hafnon, HfSiO₄, by charge", "Local modes of Al_Si–v_O(0) across hosts"], "method": "Every value is calculated by DFT, and not measured, in the plane-wave PAW program VASP 6.6.1, and is in the meta-GGA r²SCAN unless it's under another method's name. The cell has 96 sites, on the lattice of r²SCAN in our DFT code, with one mean-value k-point, a cutoff of 500 eV and the PAW files Al, Hf_sv_GW, O_GW_new and Si. Each run began with a rough one in PBEsol. The form and spin that it starts from were the lowest at this charge in HSE06, in a search of many sites, shapes and spins in our DFT code, on an earlier build, in which this charge is stable for some Fermi levels. That leaves out states whose carrier spreads into the host's bands. Such a search misses a lower form in about 4% of cases. r²SCAN relaxed that start, and moved the light atom (Al#1) by ±0.02 Å along three axes. The other force constants began as the perfect supercell's in r²SCAN, with guessed springs for new bonds. Those that a local mode needs were then calculated, by further moves along it, until at least 95% of it lay along calculated moves. That analysis is by our own code. To compare methods, the screened hybrid HSE06 and the GGAs PBEsol and RPBE were each set to relax the defect in that cell, and to move it there along the highest of those modes, up to three (only the highest of a degenerate set), allowing for a small change in their shape. All keep that one lattice. Each method's own would change its values. There is no dispersion term, spin–orbit coupling, temperature or zero-point expansion of the lattice.", "lab_check": "For modes of heavier atoms, r²SCAN passed a check against 45 measured lines in semiconductors, with none in an oxide. It found no mode for one. Its harmonic values of the rest were 2.0% off on average and 9% at worst, and its changes between defects in one host were 8% off, with the right sign in 269 of the 270 that were over 3%. HSE06 was about 2% off, and PBEsol and RPBE 3 to 4% too low. Over both H and heavier atoms, 45 isotope shifts were 4.6% off. Most of the measured lines were read in abstracts, reviews and tables, and no mode in a gap of the host's bands was among them.", "known_error": "In 95 defects in oxides, nitrides and other crystals with wide gaps, a cell of about twice this size changed local modes by 0.5% on average and 2.6% at most, but for one that relaxed otherwise. A 2×2×2 k-mesh changed those of about 120 defects by 0.2% on average and 3% at most. Harder PAW files at 950 eV changed 115 defects' modes by 0.5% on average and 7% at most. Moving every atom changed three defects' by at most 0.2%. A mode near a band's edge can count as local in one cell and not in another, and one can be missed if it's weakly localised, above all in a gap, or if it lies mostly on a displaced neighbour. Under 1,000 cm⁻¹ HSE06's values, which come from its forces, are now and then rough. ", "definitions": "A local mode here lies outside the perfect crystal's phonon bands (over 1% above their top, or in a gap and 2.5% clear of them), and has at least 30% of its kinetic energy on the light atoms and their neighbours. The defect's other atoms may have modes of their own, which are given apart, and only where they were calculated and lie over 2% above the bands. The point group is that of the atoms within about 3 Å of the defect, to 0.05 Å. Modes that it makes degenerate are given as one, at their mean, since the cell's shape and its k-points can split them, and can lower the point group too. Wavenumbers are harmonic unless they're called anharmonic, and are for each element's commonest isotope. Whether a mode shows in infrared absorption or Raman scattering isn't calculated. A light atom's force constants and own wavenumbers are with every other atom held, along its three principal axes, and aren't lines of a spectrum. Its quartiles are those of the wavenumbers among which its kinetic energy along that axis is shared once all atoms move. Inside the host's bands these are rough, since they rest mostly on the perfect crystal's force constants, and are no sharp lines. A small v is a vacancy.", "structure_in_r²SCAN": {"shape": "One Al lies on a 4-fold site of Si, with 3 O at 1.72 Å. A 3-fold site of O is empty, 1.56 Å from the Al.", "point_group": "Cs", "atoms_Å": {"Al#1": "0.000 0.000 0.000", "O#2": "0.000 -1.226 1.206", "O#3": "1.258 -0.017 -1.173", "O#4": "-1.258 -0.016 -1.173"}, "largest_force_left_eV/Å": 0.006}, "electrons_in_r²SCAN": {"net_spin_μB": 1, "moments_in_the_atoms'_spheres_μB": {"Al#1": 0.09}, "least_gap_within_one_spin_at_the_k_point_eV": 3.68, "energies_of_other_net_spins_above_it_unrelaxed_eV": {"3 μB": 5.83}}, "top_of_the_host's_phonon_bands_in_r²SCAN": "1117 cm⁻¹, from the force constants of a perfect cell of 180 sites. Those lack the long-range field of the longest longitudinal optical waves, which may lie higher, or in a gap. Without that field a gap among the optical bands can also close, and a mode in it then isn't listed.", "local_modes": [{"r²SCAN_wavenumber_cm⁻¹": 835, "degeneracy": 1, "lies": "in the gap between the host's phonon bands, from 681 to 877 cm⁻¹", "shares_of_its_kinetic_energy": {"O#3": 0.3, "O#4": 0.3, "Al#1": 0.21}, "moves_for_a_longest_of_1": {"Al#1": "0.63 -0.01 0.01", "O#3": "-0.80 0.00 0.60", "O#4": "-0.80 0.00 -0.59"}, "changes_of_bonds_with_those_moves": {"Al#1–O#3": -1.45, "Al#1–O#4": 1.46}, "direction_of_Al#1's_move": "89° from the c axis", "by_method_cm⁻¹": {"r²SCAN": 835, "HSE06": 831, "PBEsol": 818, "RPBE": 827}, "methods'_range_as_%_of_their_mean": 2.1}, {"r²SCAN_wavenumber_cm⁻¹": 825, "degeneracy": 1, "lies": "in the gap between the host's phonon bands, from 681 to 877 cm⁻¹", "motion": "It mainly stretches O#2–Al#1.", "shares_of_its_kinetic_energy": {"O#2": 0.54, "Al#1": 0.13, "O#4": 0.08, "O#3": 0.07}, "moves_for_a_longest_of_1": {"Al#1": "0.01 0.30 -0.24", "O#2": "0.00 -0.72 0.70", "O#3": "0.33 0.01 -0.15", "O#4": "-0.35 0.01 -0.17"}, "changes_of_bonds_with_those_moves": {"Al#1–O#2": 1.38, "Al#1–O#3": 0.18, "Al#1–O#4": 0.22}, "isotopes_in_r²SCAN": [{"change": "¹⁸O in place of ¹⁶O at O#2", "wavenumber_cm⁻¹": 798, "shift_cm⁻¹": -27.0}], "by_method_cm⁻¹": {"r²SCAN": 825, "HSE06": 820, "PBEsol": 804, "RPBE": 812}, "methods'_range_as_%_of_their_mean": 2.6}], "light_atoms_in_r²SCAN": [{"atom": "Al#1", "neighbours_Å": {"O#2": 1.719, "O#3": 1.72, "O#4": 1.72}, "principal_axes": [{"axis": "0.00 -0.33 0.94", "force_constant_eV/Å²": 40.3, "own_wavenumber_cm⁻¹": 637, "quartiles_cm⁻¹": [370, 560, 870]}, {"axis": "-1.00 0.00 0.00", "force_constant_eV/Å²": 25.6, "own_wavenumber_cm⁻¹": 508, "quartiles_cm⁻¹": [330, 340, 530]}, {"axis": "0.00 0.94 0.33", "force_constant_eV/Å²": 11.6, "own_wavenumber_cm⁻¹": 343, "quartiles_cm⁻¹": [220, 270, 350]}]}], "bonds_by_method_Å": {"mean from Al#1 to O#2, O#3 and O#4": {"r²SCAN": 1.72, "HSE06": 1.719, "PBEsol": 1.728, "RPBE": 1.726}}, "host_crystal": {"primitive_cell_Å": ["3.2906 3.2906 2.9854", "-3.2906 -3.2906 2.9854", "3.2906 -3.2906 -2.9854"], "supercell_matrices": {"96 sites": [[-2, 0, 0], [0, 0, -2], [-2, -2, -2]]}}, "run_times": ["r²SCAN relaxation, force constants and local modes, in VASP, in the small cell (95 atoms): 7,894 s on 16 vCPUs (AMD EPYC).", "HSE06 relaxation and displacements, in VASP, in the small cell (95 atoms): 5,181 s on 32 vCPUs (AMD EPYC).", "PBEsol relaxation and displacements, in VASP, in the small cell (95 atoms): 1,241 s on 16 vCPUs (AMD EPYC).", "RPBE relaxation and displacements, in VASP, in the small cell (95 atoms): 1,538 s on 16 vCPUs (AMD EPYC).", "r²SCAN single point at another spin, in VASP, in the small cell, begun again by direct minimisation as density mixing had failed (95 atoms): 1,921 s on 16 vCPUs (Intel Xeon)."]}